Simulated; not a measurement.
{"formula": "FrNO2", "space_group": "P3_121", "property": "orbital make-up of the electronic states", "method": {"name": "r²SCAN, with Löwdin's projections of the states", "program": "our DFT code", "known_error": "In our tests on 61 crystals, our DFT code and VASP agreed within 0.05 eV on a centre and 1 point on a share nine times in ten, but another choice of orbitals often changes a share by 10 to 60% of itself, and typically moves a centre by 0.1 eV, or by 0.3 for an early metal's d and 0.7 for a metal's p."}, "notes": ["Our DFT code projects the states on free atoms' orbitals, made orthogonal by Löwdin's method, and our own script averages over energy, so counts and shares are approximate.", "A shell's centre is the mean energy of the middle 80% of its filled states, over all its element's atoms, and its marks are the means around their 10% and 90% points. Its count includes its share of the bonds, so a formally empty shell has one too.", "What a shell has below the lowest energy that is counted, as in the 2s bands of N, O and F, is left out, so its count can be short.", "Energies are from the valence-band top, and states are counted down to −12 eV. A shell may have gaps between its marks, so its centre is a mean and needn't be a level. Weight in a distant band can pull a mark far out, and the centre too.", "The shares of the highest filled and the lowest empty state are means over any states that are degenerate with them. Those within 0.3 eV can differ, since a flatter band nearby can outweigh that state.", "The rest of the states lies in shells that aren't named, such as most elements' outer s, or in no orbital, as between the atoms. Most metals' empty p shells aren't projected on, so their neighbours' counts and shares take in part of that weight.", "The values leave out spin–orbit coupling.", "The remaining notes are on the crystal's structure and ground state.", "Nearly all the compounds of Fr from which the hull is built are copies of like elements' compounds, so a missing competing phase is likelier than usual.", "The gap in r²SCAN is typically 20 to 30% too narrow, by our tests."], "structure": {"cell": {"a": 6.068, "c": 8.049}, "sites": [["Fr", "3a", 0.3049, 0, "1/3"], ["N", "3b", 0.319, 0, "5/6"], ["O", "6c", 0.1069, 0.4836, 0.0549]], "relaxed_in": "r²SCAN", "starting_structure": "a guess, made by putting other elements into another crystal's structure, with its cell estimated from like compounds, by learned potentials and a fit to DFT's volumes"}, "values": {"filled_shells": {"N 2p": {"electrons_per_atom": 2.6, "centre_eV": -6.06, "lower_mark_eV": -7.5, "upper_mark_eV": -0.9}, "O 2p": {"electrons_per_atom": 4.5, "centre_eV": -3.83, "lower_mark_eV": -8.5, "upper_mark_eV": -0.6}}, "shares_within_0.3_eV_of_the_valence_band_top_percent": {"O 2p": 61, "N 2p": 21, "the rest": 18}, "shares_within_0.3_eV_of_the_conduction_band_bottom_percent": {"N 2p": 48, "O 2p": 45, "the rest": 7}, "shares_of_the_highest_filled_state_percent": {"O 2p": 62, "N 2p": 22, "the rest": 16}, "shares_of_the_lowest_empty_state_percent": {"N 2p": 48, "O 2p": 43, "the rest": 8}}, "ground_state": {"method": "r²SCAN", "program": "our DFT code", "energy_above_hull_meV_per_atom": 0, "magnetic_order": "none"}, "run_times": {"this_property": ["Our DFT code, r²SCAN single point with density of states (12 atoms, 75 k-points, 847-point k-mesh for the density of states): 12 s on 16 vCPUs (AMD EPYC)."]}}